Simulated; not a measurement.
{"property": "how strain changes a point defect's energies", "host": "wurtzite GaN", "formula": "GaN", "defect": "Sc on a site of Ga paired with an interstitial F", "symbol": "Sc_Ga–F_i", "method": "Plane-wave PAW DFT, in a supercell of 156 sites with one k-point away from Γ, Gaussian smearing of 0.01 eV and no symmetry, at 0 K and without vibrations, dispersion or spin–orbit coupling. Each charge starts from its own lowest site, structure and spin, which a search of many sites, rebonded shapes and random moves had found in r²SCAN and HSE06, without strain and with an older build. HSE06 relaxed the atoms to 0.005 eV/Å without strain, and to 0.01 at each strain of the series. DD-r²SCAN and r²SCAN each moved the atoms again, without strain. Each method has its own lattice and elastic constants, and its cutoff's middle is 510 eV in HSE06, 570 eV in DD-r²SCAN and 570 eV in r²SCAN. DD-r²SCAN is a dielectric-dependent global hybrid on r²SCAN, whose 18.4% of exact exchange is the inverse of r²SCAN's optical permittivity. G₀W₀ gives only the slope of the host's gap, on r²SCAN's orbitals and lattice and among 6×6×2 k-points, and warned that its gap or screening isn't converged. Each relaxed cell was searched for lower electronic states. A strained one starts from the unstrained structure and magnetic order, so another form may come lower under strain. Dipoles come from the stress less the perfect supercell's, averaged over the defect's own symmetry. Charged formation energies have Kumagai and Oba's correction, with r²SCAN's static permittivity and its slope in the strain. Their dipoles take the band edge's own slope, in place of the program's estimated offset.", "known_error": "Against measurements, and as a share of their mean size, HSE06 missed the volumes of 12 dopants in Si, Ge, GaAs and diamond by 20% on average, the pressure shifts of 16 levels in Si, Ge, GaAs and InP by 19%, and the traceless dipoles of 6 defects in Si and diamond by 26%, with every clear sign right. Most of those levels' shifts are largely the band's own. No other host was checked, and so no oxide or nitride.", "definitions": "Strain and stress are positive in tension. The conventional cell's a lies along x and its b in the plane of x and y, and tensors are listed as xx, yy, zz, yz, xz and xy. The elastic dipole is minus the formation energy's slope in the strain, with the atoms' chemical potentials fixed. The relaxation volume is that energy's slope in the pressure, where 1 Å³ is 6.24 meV/GPa. It's the crystal's change of volume at a fixed number of sites. An atom's listed neighbours are only its nearest, and may leave out bonds that are over about a tenth longer. A charged defect's values depend on where its electrons go, and have the Fermi level tied to the valence band's top unless they name the conduction band. Where a strain splits either edge, dipoles and slopes take its mean, while the series takes the highest valence state and the lowest conduction one. Under biaxial strain the crystal is a film on the named plane with a free face, and under uniaxial stress a bar along the named direction with free sides, both by linear elasticity. Slopes are for the printed orientation under each equivalent plane or direction. The series takes at each sign the one that lowers the energy most, as if the defect could turn. The values hold only for the printed form and its copies under the host's symmetry. Any form on an unlike site or along an unlike bond (basal instead of along c, or the reverse) wasn't strained, though it can lie close in energy and have slopes of the other sign.", "notes": ["By the search it can also take the charge +1, at which it wasn't strained."], "host_crystal": {"space_group": "P6_3mc", "a_b_c_Å": {"HSE06": [3.185, 3.185, 5.178], "DD-r²SCAN": [3.171, 3.171, 5.157], "r²SCAN": [3.184, 3.184, 5.184]}, "volume_per_atom_Å3": {"HSE06": 11.37, "DD-r²SCAN": 11.23, "r²SCAN": 11.38}, "bulk_modulus_GPa": {"HSE06": 199, "DD-r²SCAN": 209, "r²SCAN": 196}, "elastic_constants_in_HSE06_GPa": {"C11": 368, "C12": 134, "C13": 96, "C33": 402, "C44": 101, "C66": 117}, "band_gap_eV": {"HSE06": 3.22, "DD-r²SCAN": 3.81, "r²SCAN": 2.37}, "gap_under_pressure_meV_per_GPa": {"HSE06": 38.6, "DD-r²SCAN": 37.6, "r²SCAN": 35.7, "G₀W₀": 46.2}, "dipole_to_add_per_unit_charge_for_the_conduction_band_in_HSE06_eV": [5.9, 5.9, 11.2, 0.0, 0.0, 0.0]}, "states": [{"charge": -1, "net_spin_μB": 0, "structure_in_HSE06": {"point_group_within_0.1_Å": "m", "in_words": "One F lies between the sites, with 1 Sc at 1.96 Å, 2 Ga at 2.01 Å and 3 N at 2.32 to 2.34 Å. One Sc has 1 F at 1.96 Å and 4 N at 2.09 to 2.15 Å, and lies on a site of Ga, which in the perfect crystal has 4 neighbours at a mean 1.95 Å.", "nearest_atoms_Å": ["F 0.78 0.45 0.40", "Sc -0.78 -0.45 -0.40", "Ga 2.40 -0.46 -0.35", "Ga 0.81 2.31 -0.35", "N -2.50 -1.44 -1.03", "N -0.85 1.54 -1.09", "N 0.91 -1.51 -1.09", "N -0.89 -0.51 1.74", "N 2.47 -0.51 1.66", "N 0.80 2.40 1.66"]}, "Bader_charges_and_volumes_in_HSE06": "F -0.85 e and 8.2 Å³; Sc +2.00 e and 8.8 Å³; the perfect host's Ga +1.69 e and 9.1 Å³; the perfect host's N -1.69 e and 13.7 Å³", "elastic_dipole_eV": {"HSE06": [17.0, 16.6, 16.9, 0.0, 0.0, 0.3], "DD-r²SCAN": [17.8, 17.3, 17.6, 0.0, 0.0, 0.4], "r²SCAN": [16.6, 16.1, 16.7, 0.0, 0.0, 0.4]}, "relaxation_volume_Å3": {"HSE06": 13.5, "DD-r²SCAN": 13.4, "r²SCAN": 13.5}, "relaxation_volume_with_the_Fermi_level_at_the_conduction_band_Å3": {"HSE06": 7.4, "DD-r²SCAN": 7.4, "r²SCAN": 7.7}, "slopes_of_the_formation_energy": {"meV_per_%_of_biaxial_strain": {"(0 0 1)": {"HSE06": -255, "DD-r²SCAN": -265, "r²SCAN": -249}}, "meV_per_%_of_strain_under_uniaxial_stress": {"[1 0 0], [1 1 0]": {"HSE06": -89, "DD-r²SCAN": -92, "r²SCAN": -87}, "[0 1 0]": {"HSE06": -81, "DD-r²SCAN": -82, "r²SCAN": -78}}}}], "agreement_of_the_methods": "Each of the defect's volumes and slopes has 3 methods. Of the 5 that aren't close to zero, they agree on every sign, and their range is a median 5% of the largest size.", "series_in_HSE06": {"hydrostatic_pressure": {"volume_change_%": [-1.5, 0.0, 1.5], "pressure_GPa": [3.09, 0.0, -2.88], "band_gap_eV": [3.341, 3.225, 3.11], "charge_-1": {"change_in_formation_energy_meV": [256, 0, -249], "mean_distance_from_F_to_its_1_nearest_Sc_Å": [1.956, 1.959, 1.962], "mean_distance_from_Sc_to_its_1_nearest_F_Å": [1.956, 1.959, 1.962]}}, "biaxial_strain_on_(0 0 1)": {"strain_%": [-2.0, -1.0, 0.0, 1.0, 2.0], "stress_GPa": [-9.77, -4.71, 0.0, 4.37, 8.4], "volume_change_per_unit_strain": 1.52, "band_gap_eV": [3.321, 3.282, 3.225, 3.094, 2.944], "rise_of_the_valence_top_beyond_its_mean_slope_meV": [15, 4, 0, 62, 137], "charge_-1": {"change_in_formation_energy_meV": [497, 252, 0, -316, -641], "mean_distance_from_F_to_its_1_nearest_Sc_Å": [1.946, 1.952, 1.959, 1.966, 1.972], "mean_distance_from_Sc_to_its_1_nearest_F_Å": [1.946, 1.952, 1.959, 1.966, 1.972]}}, "uniaxial_stress_along_[1 0 0]_unless_another_is_named": {"strain_%": [-1.0, 0.0, 1.0], "stress_GPa": [-3.15, 0.0, 3.02], "volume_change_per_unit_strain": 0.52, "band_gap_eV": [3.206, 3.225, 3.166], "rise_of_the_valence_top_beyond_its_mean_slope_meV": [39, 0, 36], "charge_-1": {"direction": ["[0 1 0]", null, "[1 0 0]"], "change_in_formation_energy_meV": [42, 0, -126], "mean_distance_from_F_to_its_1_nearest_Sc_Å": [1.96, 1.959, 1.963], "mean_distance_from_Sc_to_its_1_nearest_F_Å": [1.96, 1.959, 1.963]}}}, "run_times": ["HSE06 relaxation and search for lower states of the perfect supercell, in the DFT code (156 atoms): 30 s on one H200.", "HSE06 relaxation and search for lower states, in the DFT code (157 atoms): 46 s on one H100.", "HSE06 relaxations and searches for lower states under strain of the perfect supercell, in the DFT code, 4 runs (156 atoms): 46 to 88 s each on one H200.", "HSE06 relaxations and searches for lower states under strain, in the DFT code (157 atoms): 194 s on one H100.", "DD-r²SCAN relaxation and search for lower states of the perfect supercell, in the DFT code (156 atoms): 40 s on one H200.", "DD-r²SCAN relaxation and search for lower states, in the DFT code (157 atoms): 40 s on one H100.", "r²SCAN relaxation and search for lower states of the perfect supercell, in the DFT code (156 atoms): 181 s on 8 vCPUs (AMD EPYC).", "r²SCAN relaxation and search for lower states, in the DFT code (157 atoms): 301 s on 8 vCPUs (AMD EPYC 9755)."]}